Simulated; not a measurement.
{"formula": "Mg3Ag13", "space_group": "P4mm", "property": "Bader charges", "method": {"name": "r²SCAN, with Bader's analysis of the density", "program": "our DFT code", "known_error": "In our tests on over 100 crystals, our DFT code's and VASP's mean charges of an element differed by 0.01 e in the median, and by about 0.3 e at most, in perchlorates, where our DFT code's match a calculation with all the electrons."}, "notes": ["Sites are numbered by element in the order of the structure's list, and are given only where an element's atoms differ by 0.05 e or more.", "A Bader charge is not an oxidation state: in a salt it's usually smaller, and in an alloy it also counts how the atoms share the space.", "Our own script averages the atoms' charges, and gives any maximum of the density on a bond between two like atoms of a non-metal or metalloid to those atoms.", "Electrons between the atoms, as in an electride, count as an atom's unless the density has a maximum there."], "values": {"mean_charges_e": {"Mg": 1.57, "Ag": -0.36}, "charges_of_unlike_sites_e": {"Ag1": -0.52, "Ag2": -0.01, "Ag3": -0.51, "Ag4": -0.53, "Ag5": -0.02, "Ag6": -0.51, "Ag7": -0.53, "Ag8": -0.26, "Ag9": -0.26}, "mean_basin_volumes_Å3": {"Mg": 6.2, "Ag": 20.0}}, "structure": {"cell": {"a": 4.112, "c": 16.453}, "sites": [["Mg", "1a", 0, 0, 0], ["Mg", "1a", 0, 0, 0.2521], ["Mg", "1b", 0.5, 0.5, 0.5004], ["Ag", "1a", 0, 0, 0.5013], ["Ag", "1a", 0, 0, 0.7499], ["Ag", "1b", 0.5, 0.5, 0.0014], ["Ag", "1b", 0.5, 0.5, 0.2493], ["Ag", "1b", 0.5, 0.5, 0.752], ["Ag", "2c", 0.5, 0, 0.1256], ["Ag", "2c", 0.5, 0, 0.3757], ["Ag", "2c", 0.5, 0, 0.6258], ["Ag", "2c", 0.5, 0, 0.876]], "relaxed_in": "r²SCAN", "starting_structure": "a guess, made by putting other elements into another crystal's structure, and relaxing or resizing it with learned potentials"}, "ground_state": {"method": "r²SCAN", "program": "our DFT code", "energy_above_hull_meV_per_atom": 0, "magnetic_order": "none"}, "run_times": {"this_property": ["Our DFT code, r²SCAN single point with Bader charges (16 atoms, 324 k-points): 2.1 min on 4 vCPUs (Intel Xeon)."]}}